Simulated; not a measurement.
{"material": "P-62m CaAgP(10-10) on P4/nbm BaAl₂Te₄(100)", "family": "junctions of semiconductors and insulators", "design": {"substrate": "BaAl2Te4", "film": "CaAgP", "fit": 1}, "method": "One abrupt interface between two stoichiometric slabs in vacuum, at 0 K, with the film strained to the substrate. Indices are on the axes of each space group's standard setting. Each crystal was relaxed beforehand in r²SCAN+rVV10 in VASP. The learned potential PET-MAD ranked its faces and endings, and with D3 chose the arrangement, and but for magnetic metals and some other magnets set the film's thinning and inner displacements and each slab's far face, which DFT holds as they are. r²SCAN+rVV10 in our DFT code (PAW, 480 eV, dipole correction) relaxed up to 6 Å on each side of the interface, and the same atoms of each slab alone, for up to three pairs of endings. The values are those of the pair with the highest work of separation less the cost of its two cuts, which is the potential's less what the bare slabs gain in DFT. Band edges are those of the unstrained bulk crystals in HSE06, plus any spin–orbit shift from r²SCAN in VASP, lined up by the atoms' potentials in each slab's middle, and followed to the interface along any field there.", "check_against_measurements": {"summary": "The valence offsets were compared with published measurements on 103 pairs, whatever face was measured, and the conduction offsets on 40, many of them derived from measured gaps. They were 0.91 and 0.93 eV off (root mean square). Half of the valence offsets were within 0.38 eV, but 19 missed by over 1 eV, and the worst by 3.9 eV. Sorted afterwards, those with a face that is said to be made neutral by a partly filled plane, or with a warning of a field, did no better than predicting no change, and those with a gap of over 6 eV were about 1.2 eV off. The work and the dipole are unchecked. About a fifth of the library was added after this comparison: most of its magnets, ordered alloys and semimetals, every crystal of over 24 atoms, and those with Pr, Nd or a noble gas.", "properties": {"valence offset": {"bar": "missed, with a mean error in a change of 0.92 eV, against a bar of 0.35 and 1.76 for predicting no change", "least_change_taken_as_resolved": "0.95 eV"}, "conduction offset": {"bar": "missed, with a mean error in a change of 0.70 eV, against a bar of 0.35 and 1.42 for predicting no change", "least_change_taken_as_resolved": "0.95 eV"}}}, "warnings": ["Nothing tests how far the two crystals would react in time, or whether this interface could be grown. Other faces, endings or oxygen contents can give very different values."], "caution": "Some of these results are doubtful; see the notes after them.", "substrate": {"formula": "BaAl2Te4", "space_group": "P4/nbm", "lattice_lengths_A": [8.543, 8.543, 6.718], "face": "(100)", "cells_in_the_ending": 1, "outer_planes_before_relaxing": "Te₂, BaAl₂ at 1.4 Å, Te₂ at 2.9 Å", "on_the_relaxed_bare_face": "each element's outermost atom lies at a depth of 0.0 Å for Te, 1.4 Å for Al and 1.6 Å for Ba", "hse06_gap_eV": 2.01, "r2scan_rvv10_gap_without_spin_orbit_coupling_eV": 1.94, "spin_orbit_coupling_included": true, "bare_ionisation_energy_eV": 5.72, "bare_electron_affinity_eV": 3.71}, "film": {"formula": "CaAgP", "space_group": "P-62m", "lattice_lengths_A": [7.004, 7.004, 4.173], "face": "(10-10)", "cells_in_the_ending": 1, "outer_planes_before_relaxing": "CaAgP, Ag at 1.5 Å, P at 2.0 Å, Ca at 2.5 Å", "on_the_relaxed_bare_face": "each element's outermost atom lies at a depth of 0.0 Å for P, 0.0 Å for Ca and 0.2 Å for Ag", "note": "The lattice lengths are the unstrained crystal's, and the bare levels the strained film's.", "hse06_gap_eV": 0.14, "r2scan_rvv10_gap_without_spin_orbit_coupling_eV": 0.08, "spin_orbit_coupling_included": true, "bare_ionisation_energy_eV": 3.39, "bare_electron_affinity_eV": 3.24}, "fit": "2 cells of CaAgP(10-10) on 1 of BaAl₂Te₄(100), with [1-210] along [001], in 57.4 Å² and 107 atoms; the film is strained by +2.4% and −4.1% in the plane and +0.7% along its normal", "values": {"valence_offset_eV": 1.27, "conduction_offset_eV": -0.6, "work_of_separation_J_per_m2": 0.88, "shortest_distance_across_A": 2.38, "interface_dipole_eV": -1.06, "alignment": "straddling (type I), with the lower conduction edge in CaAgP and the higher valence edge in CaAgP"}, "standard_errors": {"work_of_separation_J_per_m2": 0.16, "valence_offset_eV": 0.31, "conduction_offset_eV": 0.31, "interface_dipole_eV": 0.47, "shortest_distance_across_A": 0.26}, "definitions": {"valence_offset_eV": "The film's valence edge less the substrate's.", "conduction_offset_eV": "The film's conduction edge less the substrate's.", "work_of_separation_J_per_m2": "The energy to part the interface into two relaxed slabs, with the film still strained.", "shortest_distance_across_A": "The shortest distance between an atom of the substrate and one of the film.", "interface_dipole_eV": "How far joining raises the film's levels against the substrate's, from where a common vacuum level puts them.", "standard_errors": "Rough allowances for tied endings, a field in a slab, charge in r²SCAN's bands or a semimetal's gap on the k-mesh. They aren't statistical, and leave out the method's own error."}, "search": ["the learned potential PET-MAD, with D3's dispersion, relaxed 30 placings of 3 pairs of endings, and has a work of separation of 0.65 J/m² for this one", "BaAl₂Te₄ ends, before relaxing and in one cell of its face, in Te₂, BaAl₂ at 1.4 Å, Te₂ at 2.9 Å", "CaAgP ends, before relaxing and in one cell of its face, in CaAgP, Ag at 1.5 Å, P at 2.0 Å, Ca at 2.5 Å"], "other_endings": ["in the same DFT with CaAgP ending in Ag, P at 0.5 Å, Ca at 1.0 Å, Ca at 2.0 Å, which ranks 0.31 J/m² behind: valence offset +1.88 eV, conduction offset +0.01 eV, dipole −0.12 eV and work of separation 0.57 J/m², with a bare ionisation energy of 3.71 eV for CaAgP and Ag–Te nearest across (its joined cell's furthest atom, of Al, moved 0.44 Å; less sure, for a field in a slab and charge in r²SCAN's own bands)", "in the same DFT with CaAgP ending in Ca, P at 0.5 Å, Ag at 1.0 Å, CaAgP at 2.5 Å, which ranks 0.39 J/m² behind: valence offset +2.11 eV, conduction offset +0.24 eV, dipole −1.04 eV and work of separation 0.42 J/m², with a bare ionisation energy of 2.56 eV for CaAgP and Ca–Te nearest across (its joined cell's furthest atom, of Te, moved 0.40 Å; less sure, for charge in r²SCAN's own bands)", "another pair of endings ties with the first, in this ranking or in the potential's alone, so its values could have come first"], "bonding": "shortest distance across 2.38 Å (P–Al, the film's atom first); contacts within 1.17 times their covalent radii and 0.7 Å of both atoms' shortest: P–Al 1.7 per nm² at 2.38 Å, Ag–Te 1.7 per nm² at 2.79 Å, Ca–Te 7.0 per nm² at 3.14–3.22 Å, P–Ba 1.7 per nm² at 3.29 Å", "structure": {"cell_A": [[6.718, 0.0, 0.0], [0.0, 8.543, 0.0], [0.0, 0.0, 60.48]], "symbols": "Te Te Ba Al Al Te Te Te Te Ba Al Al Te Te Te Te Ba Al Al Te Te Te Te Ba Al Al Te Te Te Te Ba Al Al Te Te Ag P Ca Ca P Ag Ca Ag P Ag P Ca Ca P Ag Ca Ag P Ag P Ca Ca P Ag Ca Ag P Ag P Ca Ca P Ag Ca Ag P Ag P Ca Ca P Ag Ca Ag P Ag P Ca Ca P Ag Ca Ag P Ag P Ca Ca P Ag Ca Ag P Ag P Ca Ca P Ag Ca Ag P", "substrate_atoms": 35, "positions_from_the_learned_potential_A": [[5.04, 5.76, 7.87], [1.68, 2.79, 7.87], [6.72, 8.54, 9.48], [6.72, 4.27, 9.23], [3.36, 4.28, 9.25], [1.68, 5.7, 10.71], [5.04, 2.84, 10.71], [5.03, 7.1, 12.18], [1.69, 1.44, 12.18], [0.0, 4.27, 13.6], [0.0, 0.0, 13.6], [3.36, 0.0, 13.6], [1.69, 7.11, 15.04], [5.03, 1.44, 15.04], [5.03, 5.71, 16.44], [1.69, 2.84, 16.44], [0.0, 0.0, 17.87], [0.0, 4.27, 17.87], [3.36, 4.27, 17.87], [1.69, 5.71, 19.31], [5.03, 2.84, 19.31], [5.03, 7.11, 20.71], [1.69, 1.44, 20.71], [0.0, 4.27, 22.14], [0.0, 0.0, 22.14], [3.36, 0.0, 22.14], [1.69, 7.14, 23.62], [5.03, 1.42, 23.61], [5.17, 5.78, 24.98], [1.55, 2.82, 25.04], [6.66, 8.53, 26.56], [0.01, 4.34, 26.57], [3.34, 4.35, 26.11], [1.93, 5.89, 27.68], [4.82, 2.75, 27.57], [1.22, 1.73, 52.61], [3.64, 1.74, 52.35], [5.41, 8.15, 52.08], [2.22, 8.14, 50.8], [0.1, 1.74, 50.35], [4.33, 1.74, 49.83], [6.28, 8.14, 48.35], [1.81, 1.74, 48.32], [3.47, 8.14, 48.26], [4.31, 1.74, 46.81], [0.12, 1.73, 46.3], [2.08, 8.15, 45.81], [5.44, 8.15, 44.75], [3.47, 1.74, 44.26], [0.95, 1.74, 43.76], [2.92, 8.14, 42.23], [5.16, 1.74, 42.23], [0.09, 8.14, 42.23], [0.95, 1.74, 40.7], [3.48, 1.73, 40.19], [5.44, 8.15, 39.7], [2.08, 8.15, 38.65], [0.12, 1.74, 38.16], [4.31, 1.74, 37.65], [6.28, 8.14, 36.12], [1.8, 1.74, 36.12], [3.45, 8.14, 36.12], [4.3, 1.71, 34.62], [0.11, 1.71, 34.13], [2.08, 8.15, 33.61], [5.48, 8.15, 32.54], [3.46, 1.7, 32.0], [0.99, 1.69, 31.52], [2.88, 8.06, 30.05], [5.29, 1.72, 30.21], [0.02, 8.15, 29.91], [1.22, 6.01, 52.61], [3.64, 6.01, 52.35], [5.41, 3.87, 52.08], [2.22, 3.87, 50.8], [0.1, 6.01, 50.35], [4.33, 6.01, 49.83], [6.28, 3.87, 48.35], [1.81, 6.01, 48.32], [3.47, 3.87, 48.26], [4.31, 6.01, 46.81], [0.12, 6.0, 46.3], [2.08, 3.88, 45.81], [5.44, 3.88, 44.75], [3.47, 6.01, 44.26], [0.95, 6.01, 43.76], [2.92, 3.86, 42.23], [5.16, 6.01, 42.23], [0.09, 3.87, 42.23], [0.95, 6.01, 40.7], [3.48, 6.0, 40.19], [5.44, 3.88, 39.7], [2.08, 3.88, 38.65], [0.12, 6.01, 38.16], [4.31, 6.01, 37.65], [6.28, 3.86, 36.12], [1.8, 6.01, 36.12], [3.45, 3.87, 36.12], [4.29, 6.03, 34.61], [0.11, 6.02, 34.14], [2.02, 3.85, 33.54], [5.41, 3.86, 32.67], [3.5, 6.02, 32.01], [1.01, 6.01, 31.65], [2.91, 3.9, 30.02], [5.4, 6.0, 30.22], [0.18, 3.88, 30.38]], "relaxed_positions_A": [[5.04, 5.76, 7.87], [1.68, 2.79, 7.87], [6.72, 8.54, 9.48], [6.72, 4.27, 9.23], [3.36, 4.28, 9.25], [1.68, 5.7, 10.71], [5.04, 2.84, 10.71], [5.03, 7.1, 12.18], [1.69, 1.44, 12.18], [0.0, 4.27, 13.6], [0.0, 0.0, 13.6], [3.36, 0.0, 13.6], [1.69, 7.11, 15.04], [5.03, 1.44, 15.04], [5.03, 5.71, 16.44], [1.69, 2.84, 16.44], [0.0, 0.0, 17.87], [0.0, 4.27, 17.87], [3.36, 4.27, 17.87], [1.69, 5.71, 19.31], [5.03, 2.84, 19.31], [5.03, 7.11, 20.71], [1.69, 1.44, 20.71], [0.0, 4.27, 22.14], [0.0, 0.0, 22.14], [3.36, 0.0, 22.14], [1.69, 7.13, 23.6], [5.03, 1.41, 23.59], [5.38, 5.53, 25.38], [1.39, 3.0, 25.14], [6.86, 8.63, 26.61], [0.27, 4.45, 27.25], [3.47, 4.02, 26.27], [2.39, 6.03, 27.6], [3.84, 1.73, 27.57], [1.22, 1.75, 52.41], [3.64, 1.75, 52.15], [5.42, 8.16, 51.87], [2.22, 8.15, 50.6], [0.11, 1.75, 50.15], [4.34, 1.75, 49.63], [6.29, 8.16, 48.14], [1.82, 1.75, 48.11], [3.47, 8.16, 48.06], [4.32, 1.75, 46.6], [0.13, 1.75, 46.1], [2.09, 8.16, 45.6], [5.45, 8.16, 44.55], [3.48, 1.75, 44.06], [0.96, 1.75, 43.55], [2.92, 8.15, 42.02], [5.16, 1.75, 42.02], [0.1, 8.16, 42.02], [0.96, 1.75, 40.5], [3.48, 1.75, 39.99], [5.45, 8.16, 39.5], [2.09, 8.16, 38.44], [0.12, 1.75, 37.95], [4.31, 1.75, 37.45], [6.28, 8.15, 35.92], [1.8, 1.75, 35.92], [3.46, 8.16, 35.92], [4.32, 1.76, 34.39], [0.13, 1.76, 33.89], [2.1, 8.14, 33.4], [5.44, 8.16, 32.36], [3.48, 1.76, 31.84], [0.99, 1.61, 31.37], [2.96, 8.2, 29.8], [5.36, 1.77, 29.92], [0.11, 8.15, 29.87], [1.22, 6.02, 52.41], [3.64, 6.02, 52.15], [5.42, 3.89, 51.87], [2.22, 3.88, 50.6], [0.11, 6.02, 50.15], [4.34, 6.02, 49.63], [6.29, 3.88, 48.14], [1.82, 6.02, 48.11], [3.47, 3.88, 48.06], [4.32, 6.02, 46.6], [0.13, 6.02, 46.1], [2.09, 3.89, 45.6], [5.45, 3.89, 44.55], [3.48, 6.02, 44.06], [0.96, 6.02, 43.55], [2.92, 3.88, 42.02], [5.16, 6.02, 42.02], [0.1, 3.88, 42.02], [0.96, 6.02, 40.5], [3.48, 6.02, 39.99], [5.45, 3.89, 39.5], [2.09, 3.89, 38.44], [0.12, 6.02, 37.95], [4.31, 6.02, 37.45], [6.28, 3.88, 35.92], [1.8, 6.02, 35.92], [3.46, 3.88, 35.92], [4.33, 5.99, 34.39], [0.13, 6.0, 33.88], [2.12, 3.88, 33.4], [5.5, 3.88, 32.26], [3.49, 6.0, 31.8], [1.01, 6.07, 31.32], [2.88, 3.84, 29.8], [5.33, 6.07, 29.94], [-0.08, 3.93, 29.55]], "largest_force_eV_per_A": 0.027}, "notes_on_the_results": {"warnings": ["The joined cell has rearranged, moving an atom of Te in BaAl₂Te₄ by 1.7 Å, and another search could end elsewhere.", "The crystals have begun to react or mix, and the values include that. These atoms have lost at least half of their shortest bonds to their own crystal, and are bonded to the other: 1 Te of BaAl₂Te₄ (from Al to Ag)."]}, "run_times": ["structure search with the learned potential PET-MAD and D3 (107 atoms): 267 s on 16 vCPUs (AMD EPYC).", "r²SCAN+rVV10 potentials and edges of a bulk crystal in our DFT code, 2 runs (9 to 14 atoms): 7 s each on 16 vCPUs (AMD EPYC).", "HSE06 band edges of a bulk crystal in our DFT code, 2 runs (9 to 14 atoms): 9 to 13 s each on 16 vCPUs (AMD EPYC, Intel Xeon).", "r²SCAN+rVV10 relaxation of a slab in our DFT code, 7 runs (35 to 107 atoms): 86 to 625 s each on 16 vCPUs (AMD EPYC, Intel Xeon).", "r²SCAN+rVV10 single point of a slab in our DFT code, 7 runs (35 to 107 atoms): 47 to 418 s each on 16 vCPUs (Intel Xeon)."]}